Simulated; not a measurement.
{"property": "local vibrational modes of a defect", "host": "rock-salt MgO", "formula": "MgO", "defect": "N on a site of O paired with a vacancy of Mg", "symbol": "N_O–v_Mg", "charge": "+1", "space_group_of_the_host": "Fm-3m", "series": ["Local modes of N on a site of O paired with another defect, in rock-salt MgO", "Local modes of N_O–v_Mg in rock-salt MgO, by charge", "Local modes of N_O–v_Mg(+1) across hosts"], "method": "Every value is calculated by DFT, and not measured, in the plane-wave PAW program VASP 6.6.1, and is in the meta-GGA r²SCAN unless it's under another method's name. The cell has 78 sites, on the lattice of r²SCAN in our DFT code, with one mean-value k-point, a cutoff of 500 eV and the PAW files Mg, N_GW_new and O_GW_new. Its charge has a uniform background, and its forces no correction for that. Each run began with a rough one in PBEsol, from neutral atoms, whose mismatch in charge can set off a BRMIX warning there. The form and spin that it starts from were the lowest at this charge in HSE06, in a search of many sites, shapes and spins in our DFT code, on an earlier build, in which this charge is stable for some Fermi levels. That leaves out states whose carrier spreads into the host's bands. Such a search misses a lower form in about 4% of cases. r²SCAN relaxed that start, and moved the light atom (N#1) by ±0.02 Å along three axes. The other force constants began as the perfect supercell's in r²SCAN, with guessed springs for new bonds. Those that a local mode needs were then calculated, by further moves along it, until at least 95% of it lay along calculated moves. That analysis is by our own code. To compare methods, the screened hybrid HSE06 and the GGAs PBEsol and RPBE were each set to relax the defect in that cell, and to move it there along the highest of those modes, up to three (only the highest of a degenerate set), allowing for a small change in their shape. All keep that one lattice. Each method's own would change its values. There is no dispersion term, spin–orbit coupling, temperature or zero-point expansion of the lattice.", "lab_check": "For modes of heavier atoms, r²SCAN passed a check against 45 measured lines in semiconductors, with none in an oxide. It found no mode for one. Its harmonic values of the rest were 2.0% off on average and 9% at worst, and its changes between defects in one host were 8% off, with the right sign in 269 of the 270 that were over 3%. HSE06 was about 2% off, and PBEsol and RPBE 3 to 4% too low. Over both H and heavier atoms, 45 isotope shifts were 4.6% off. Most of the measured lines were read in abstracts, reviews and tables, and no mode in a gap of the host's bands was among them.", "known_error": "In 95 defects in oxides, nitrides and other crystals with wide gaps, a cell of about twice this size changed local modes by 0.5% on average and 2.6% at most, but for one that relaxed otherwise. A 2×2×2 k-mesh changed those of about 120 defects by 0.2% on average and 3% at most. Harder PAW files at 950 eV changed 115 defects' modes by 0.5% on average and 7% at most. Moving every atom changed three defects' by at most 0.2%. A mode near a band's edge can count as local in one cell and not in another, and one can be missed if it's weakly localised, above all in a gap, or if it lies mostly on a displaced neighbour. Under 1,000 cm⁻¹ HSE06's values, which come from its forces, are now and then rough. ", "definitions": "A local mode here lies outside the perfect crystal's phonon bands (over 1% above their top, or in a gap and 2.5% clear of them), and has at least 30% of its kinetic energy on the light atoms and their neighbours. The defect's other atoms may have modes of their own, which are given apart, and only where they were calculated and lie over 2% above the bands. The point group is that of the atoms within about 3 Å of the defect, to 0.05 Å. Modes that it makes degenerate are given as one, at their mean, since the cell's shape and its k-points can split them, and can lower the point group too. Wavenumbers are harmonic unless they're called anharmonic, and are for each element's commonest isotope. Whether a mode shows in infrared absorption or Raman scattering isn't calculated. A light atom's force constants and own wavenumbers are with every other atom held, along its three principal axes, and aren't lines of a spectrum. Its quartiles are those of the wavenumbers among which its kinetic energy along that axis is shared once all atoms move. Inside the host's bands these are rough, since they rest mostly on the perfect crystal's force constants, and are no sharp lines. A small v is a vacancy.", "structure_in_r²SCAN": {"shape": "One N lies between the sites, with 1 O at 1.32 Å and 1 Mg at 2.16 Å. A 6-fold site of Mg is empty, 1.08 Å from the N. A 6-fold site of O is empty, 1.37 Å from the N. The two empty sites are 2.10 Å apart.", "point_group": "Cs", "atoms_Å": {"N#1": "0.000 0.000 0.000", "O#2": "-0.715 -1.108 0.000", "Mg#3": "1.370 -1.665 0.000"}, "largest_force_left_eV/Å": 0.007}, "electrons_in_r²SCAN": {"net_spin_μB": 2, "moments_in_the_atoms'_spheres_μB": {"N#1": 1.1, "O#2": 0.27}, "least_gap_within_one_spin_at_the_k_point_eV": 2.57, "energies_of_other_net_spins_above_it_unrelaxed_eV": {"0 μB, with every electron paired (opposed spins weren't tried, and may lie lower)": 1.2, "4 μB": 4.78}}, "top_of_the_host's_phonon_bands_in_r²SCAN": "703 cm⁻¹, from the force constants of a perfect cell of 160 sites. Those lack the long-range field of the longest longitudinal optical waves, which may lie higher, or in a gap. Without that field a gap among the optical bands can also close, and a mode in it then isn't listed.", "local_modes": [{"r²SCAN_wavenumber_cm⁻¹": 1152, "degeneracy": 1, "lies": "64% above the host's phonon bands", "motion": "It mainly stretches O#2–N#1.", "shares_of_its_kinetic_energy": {"N#1": 0.54, "O#2": 0.45}, "moves_for_a_longest_of_1": {"N#1": "0.58 0.81 0.00", "O#2": "-0.50 -0.68 0.00"}, "changes_of_bonds_with_those_moves": {"N#1–O#2": 1.85, "N#1–Mg#3": 0.28}, "direction_of_N#1's_move": "9° from a ⟨110⟩ direction", "isotopes_in_r²SCAN": [{"change": "¹⁵N in place of ¹⁴N at N#1", "wavenumber_cm⁻¹": 1131, "shift_cm⁻¹": -20.9}, {"change": "¹⁸O in place of ¹⁶O at O#2", "wavenumber_cm⁻¹": 1123, "shift_cm⁻¹": -29.0}], "by_method_cm⁻¹": {"r²SCAN": 1152, "HSE06": 1291, "PBEsol": 1147, "RPBE": 1094}, "methods'_range_as_%_of_their_mean": 16.8}], "light_atoms_in_r²SCAN": [{"atom": "N#1", "neighbours_Å": {"O#2": 1.319, "Mg#3": 2.157}, "angle_between_them_°": 72, "principal_axes": [{"axis": "-0.57 -0.82 0.00", "force_constant_eV/Å²": 37.8, "own_wavenumber_cm⁻¹": 856, "quartiles_cm⁻¹": [130, 1150, 1150]}, {"axis": "-0.82 0.57 0.00", "force_constant_eV/Å²": 6.46, "own_wavenumber_cm⁻¹": 354, "quartiles_cm⁻¹": [240, 350, 420]}, {"axis": "0.00 0.00 1.00", "force_constant_eV/Å²": 4.51, "own_wavenumber_cm⁻¹": 296, "quartiles_cm⁻¹": [230, 280, 310]}]}], "bonds_by_method_Å": {"N#1–O#2": {"r²SCAN": 1.319, "HSE06": 1.29, "PBEsol": 1.318, "RPBE": 1.333}}, "host_crystal": {"primitive_cell_Å": ["2.1019 -2.1019 0.0000", "-2.1019 0.0000 -2.1019", "2.1019 2.1019 0.0000"], "supercell_matrices": {"78 sites": [[-1, 3, 1], [1, 3, 4], [4, 3, 2]]}}, "run_times": ["r²SCAN relaxation, force constants and local modes, in VASP, in the small cell (77 atoms): 1,614 s on 16 vCPUs (AMD EPYC).", "HSE06 relaxation and displacements, in VASP, in the small cell (77 atoms): 1,346 s on 32 vCPUs (AMD EPYC).", "PBEsol relaxation and displacements, in VASP, in the small cell (77 atoms): 459 s on 16 vCPUs (Intel Xeon).", "RPBE relaxation and displacements, in VASP, in the small cell (77 atoms): 554 s on 16 vCPUs (AMD EPYC).", "r²SCAN single point at another spin, in VASP, in the small cell, 2 runs (77 atoms): 138 to 148 s each on 16 vCPUs (AMD EPYC, Intel Xeon)."]}